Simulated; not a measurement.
{"formula": "Mg2Zr2C", "space_group": "R-3m", "property": "Bader charges", "method": {"name": "r²SCAN, with Bader's analysis of the density", "program": "our DFT code", "known_error": "In our tests on over 100 crystals, our DFT code's and VASP's mean charges of an element differed by 0.01 e in the median, and by about 0.3 e at most, in perchlorates, where our DFT code's match a calculation with all the electrons."}, "notes": ["A Bader charge is not an oxidation state: in a salt it's usually smaller, and in an alloy it also counts how the atoms share the space.", "Our own script averages the atoms' charges, and gives any maximum of the density on a bond between two like atoms of a non-metal or metalloid to those atoms.", "Electrons between the atoms, as in an electride, count as an atom's unless the density has a maximum there."], "structure": {"cell": {"a": 3.318, "c": 31.285}, "sites": [["Mg", "6c", 0, 0, 0.2082], ["Zr", "6c", 0, 0, 0.3733], ["C", "3a", 0, 0, 0]], "relaxed_in": "r²SCAN", "starting_structure": "a guess, made by putting other elements into another crystal's structure, and relaxing or resizing it with learned potentials"}, "values": {"mean_charges_e": {"Mg": -0.11, "Zr": 1.23, "C": -2.23}, "mean_basin_volumes_Å3": {"Mg": 24.4, "Zr": 18.0, "C": 14.7}}, "ground_state": {"method": "r²SCAN", "program": "our DFT code", "energy_above_hull_meV_per_atom": 2, "magnetic_order": "none"}, "run_times": {"this_property": ["Our DFT code, r²SCAN single point with Bader charges (5 atoms, 1,024 k-points): 18 s on 4 vCPUs (AMD EPYC)."]}}